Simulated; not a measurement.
{"material": "amorphous Ge₁₃As₇Se₅₁.₂Te₂₈.₈", "family": "chalcogenide glasses", "design": {"Ge": 13, "As": 7, "Sb": 0, "Si": 0, "Ga": 0, "chalcogens": {"Se": 64, "Te": 36}}, "nominal_atomic_percent": {"Ge": 13, "As": 7, "Se": 51.2, "Te": 28.8}, "method": "One small cell of this glass, which a learned potential quenched from the melt. r²SCAN-D3 in the DFT code relaxed the atoms without spin, in a cell whose volume the potential had set, and HSE06 was run on the result. A gap lies between a cell's highest filled and lowest empty levels at Γ. The gap without tail states leaves about four orbitals per hundred atoms out of each band. The formation energy is from the elements' crystals, with no correction. The quench is many orders of magnitude faster than any real melt's, and the glass has no hydrogen or pores, so a deposited film may be denser or lighter. This composition may crystallise or unmix when it is really melted. In tests r²SCAN-D3 lowered the potential's resting cells by 20 to 75 meV/atom, so the potential's structures are approximate.", "check_against_measurements": "None of these values has been checked against measurements.", "atoms_in_the_cell": {"As": 6, "Ge": 11, "Se": 41, "Te": 23}, "shows_crystalline_order": false, "formation_energy_ev_per_atom": -0.048, "r2scan_gap_ev": 1.143, "r2scan_gap_without_tail_states_ev": 1.449, "hse06_gap_ev": 1.623, "hse06_gap_without_tail_states_ev": 1.921, "relaxation": {"converged": true, "steps": 34, "energy_change_ev": -3.986, "largest_force_left_ev_per_angstrom": 0.047}, "structure_from_the_learned_potential": {"cubic_cell_side_angstrom": 13.885, "positions_angstrom": {"As": [[3.412, 5.861, 2.192], [3.262, 3.169, 13.857], [1.57, 7.527, 8.625], [13.452, 12.755, 4.314], [5.137, 11.15, 1.628], [8.582, 11.181, 13.428]], "Ge": [[7.852, 12.346, 7.549], [8.362, 4.802, 12.719], [10.805, 4.882, 4.751], [11.777, 9.847, 3.339], [10.383, 6.982, 10.944], [9.456, 0.337, 13.101], [1.255, 8.18, 2.821], [10.523, 3.536, 1.289], [10.46, 11.867, 5.984], [10.302, 3.654, 11.803], [7.953, 6.4, 6.103]], "Se": [[2.078, 3.836, 1.955], [0.499, 3.557, 8.567], [1.444, 10.925, 7.511], [2.028, 10.337, 3.53], [8.695, 11.574, 1.949], [12.346, 5.749, 6.347], [3.939, 0.924, 0.533], [9.77, 1.482, 11.029], [11.82, 9.939, 5.712], [1.905, 8.796, 6.588], [7.418, 0.796, 7.476], [2.2, 7.453, 0.773], [6.161, 11.245, 8.804], [13.811, 13.655, 8.188], [10.881, 8.474, 9.156], [5.526, 9.228, 3.047], [12.054, 3.612, 13.372], [9.577, 9.456, 2.439], [2.703, 11.232, 1.455], [10.083, 12.119, 8.329], [8.18, 11.619, 5.31], [5.688, 6.367, 5.406], [8.063, 6.823, 11.473], [6.454, 3.355, 12.582], [3.196, 5.833, 8.131], [9.381, 6.704, 4.23], [8.113, 8.224, 7.628], [9.687, 2.959, 5.538], [12.128, 4.07, 2.965], [2.824, 1.25, 10.785], [11.384, 13.833, 4.994], [8.752, 5.136, 1.158], [9.73, 1.28, 1.436], [11.252, 4.943, 10.067], [12.803, 7.787, 2.747], [2.321, 6.601, 4.231], [10.746, 12.225, 12.937], [7.316, 13.181, 12.939], [12.673, 11.765, 2.257], [5.541, 9.822, 13.496], [11.326, 7.694, 13.008]], "Te": [[6.212, 3.534, 10.042], [5.661, 0.909, 9.349], [5.971, 4.32, 3.852], [5.742, 9.154, 7.341], [0.152, 12.286, 11.945], [3.259, 12.387, 6.319], [4.277, 6.982, 11.68], [1.928, 0.844, 6.824], [3.022, 9.011, 10.343], [8.464, 4.205, 7.395], [0.737, 0.969, 3.193], [6.063, 1.468, 1.789], [0.209, 0.248, 0.418], [6.423, 7.912, 1.057], [0.074, 3.803, 6.043], [4.313, 2.578, 5.334], [2.97, 4.845, 10.496], [2.723, 12.596, 11.076], [13.67, 8.026, 12.078], [12.935, 9.769, 10.059], [1.099, 2.308, 12.496], [5.171, 0.246, 4.156], [12.575, 1.818, 9.047]]}}, "structure_relaxed_by_dft": {"cubic_cell_side_angstrom": 13.885, "positions_angstrom": {"As": [[3.004, 6.066, 2.41], [3.614, 3.12, 0.585], [1.524, 7.626, 8.28], [13.465, 12.7, 4.669], [4.661, 11.313, 1.498], [8.65, 11.216, 13.5]], "Ge": [[8.027, 12.196, 7.995], [8.4, 4.724, 12.643], [10.892, 4.987, 4.72], [11.511, 10.264, 3.339], [10.123, 6.953, 10.683], [9.671, 0.347, 13.071], [0.805, 8.33, 2.814], [10.686, 3.681, 1.143], [10.624, 11.97, 6.383], [10.406, 3.7, 11.653], [7.706, 6.342, 5.712]], "Se": [[1.895, 3.939, 2.058], [0.842, 2.794, 7.953], [3.02, 10.859, 7.64], [1.652, 10.441, 3.548], [8.344, 11.784, 1.939], [12.535, 5.54, 6.311], [3.974, 0.841, 1.253], [9.969, 1.47, 11.009], [11.896, 10.056, 5.707], [2.45, 8.885, 6.398], [7.577, 0.652, 7.804], [1.891, 7.613, 0.863], [6.634, 10.841, 9.372], [13.62, 13.139, 8.767], [10.511, 8.31, 8.809], [5.088, 9.748, 3.269], [12.158, 3.887, 13.205], [9.242, 9.772, 2.712], [2.125, 11.297, 1.446], [10.293, 12.135, 8.72], [8.338, 11.526, 5.735], [5.749, 6.566, 4.334], [7.828, 6.625, 11.36], [6.515, 3.294, 12.565], [2.977, 5.757, 7.976], [9.579, 6.925, 4.356], [7.369, 7.281, 7.856], [9.595, 3.046, 5.045], [12.207, 4.411, 2.801], [2.748, 1.223, 10.832], [11.694, 0.101, 5.724], [8.877, 5.234, 1.022], [9.948, 1.404, 1.355], [10.995, 4.908, 9.759], [12.379, 8.295, 2.35], [1.489, 6.549, 4.248], [10.871, 12.196, 13.087], [7.532, 13.211, 12.715], [12.345, 12.343, 2.549], [5.469, 9.853, 13.659], [11.023, 7.74, 12.69]], "Te": [[6.08, 3.547, 10.042], [5.539, 0.987, 9.358], [6.109, 4.229, 3.096], [5.546, 9.178, 7.787], [0.222, 12.154, 11.041], [4.47, 12.316, 5.921], [3.757, 6.466, 11.582], [2.622, 0.426, 6.391], [2.526, 8.741, 10.603], [8.132, 4.074, 6.845], [1.299, 0.708, 3.938], [6.445, 1.212, 1.873], [0.629, 0.347, 0.451], [6.082, 8.044, 1.627], [13.85, 3.385, 5.643], [4.485, 2.787, 4.93], [2.071, 4.811, 10.169], [2.95, 12.655, 11.354], [13.44, 8.027, 11.784], [12.547, 9.68, 9.765], [1.532, 2.426, 12.917], [6.375, 0.794, 4.691], [12.853, 1.648, 9.264]]}}, "run_times": ["a learned potential's quench at 0.5 K/ps in LAMMPS, 4 melts to a run, 4 runs (399 to 400 atoms): 5,298 to 5,511 s each on 4 vCPUs (AMD EPYC).", "a learned potential's quench of 6 small cells in LAMMPS (80 atoms): 155 s on 4 vCPUs (Intel Xeon).", "r²SCAN-D3 relaxation, 6 runs (79 to 81 atoms): 175 to 844 s each on 16 vCPUs (AMD EPYC).", "r²SCAN-D3 single point, 6 runs (79 to 81 atoms): 11 to 38 s each on 16 vCPUs (AMD EPYC, Intel Xeon).", "HSE06 single point, 6 runs (79 to 81 atoms): 38 to 99 s each on 16 vCPUs (AMD EPYC, Intel Xeon)."]}